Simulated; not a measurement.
{"material": "P2/c InNbO₄(110) on Cmc2₁ Rb₂S₃(100)", "family": "junctions of semiconductors and insulators", "design": {"substrate": "Rb2S3", "film": "InNbO4", "fit": 1}, "method": "One abrupt interface between two stoichiometric slabs in vacuum, at 0 K, with the film strained to the substrate. Indices are on the axes of each space group's standard setting. Each crystal was relaxed beforehand in r²SCAN+rVV10 in VASP. The learned potential PET-MAD ranked its faces and endings, and with D3 chose the arrangement, and but for magnetic metals and some other magnets set the film's thinning and inner displacements and each slab's far face, which DFT holds as they are. r²SCAN+rVV10 in our DFT code (PAW, 480 eV, dipole correction) relaxed up to 6 Å on each side of the interface, and the same atoms of each slab alone, for up to three pairs of endings. The values are those of the pair with the highest work of separation less the cost of its two cuts, which is the potential's less what the bare slabs gain in DFT. Band edges are those of the unstrained bulk crystals in HSE06, plus any spin–orbit shift from r²SCAN in VASP, lined up by the atoms' potentials in each slab's middle, and followed to the interface along any field there.", "check_against_measurements": {"summary": "The valence offsets were compared with published measurements on 103 pairs, whatever face was measured, and the conduction offsets on 40, many of them derived from measured gaps. They were 0.91 and 0.93 eV off (root mean square). Half of the valence offsets were within 0.38 eV, but 19 missed by over 1 eV, and the worst by 3.9 eV. Sorted afterwards, those with a face that is said to be made neutral by a partly filled plane, or with a warning of a field, did no better than predicting no change, and those with a gap of over 6 eV were about 1.2 eV off. The work and the dipole are unchecked. About a fifth of the library was added after this comparison: most of its magnets, ordered alloys and semimetals, every crystal of over 24 atoms, and those with Pr, Nd or a noble gas.", "properties": {"valence offset": {"bar": "missed, with a mean error in a change of 0.92 eV, against a bar of 0.35 and 1.76 for predicting no change", "least_change_taken_as_resolved": "0.95 eV"}, "conduction offset": {"bar": "missed, with a mean error in a change of 0.70 eV, against a bar of 0.35 and 1.42 for predicting no change", "least_change_taken_as_resolved": "0.95 eV"}}}, "warnings": ["Nothing tests how far the two crystals would react in time, or whether this interface could be grown. Other faces, endings or oxygen contents can give very different values."], "caution": "Some of these results are doubtful; see the notes after them.", "substrate": {"formula": "Rb2S3", "space_group": "Cmc2_1", "lattice_lengths_A": [7.463, 10.368, 7.638], "face": "(100)", "cells_in_the_ending": 1, "outer_planes_before_relaxing": "S₂, Rb₄S₂ at 1.7 Å", "on_the_relaxed_bare_face": "each element's outermost atom lies at a depth of 0.0 Å for S and 1.3 Å for Rb", "hse06_gap_eV": 2.4, "r2scan_rvv10_gap_without_spin_orbit_coupling_eV": 1.59, "spin_orbit_coupling_included": true, "bare_ionisation_energy_eV": 5.28, "bare_electron_affinity_eV": 2.89}, "film": {"formula": "InNbO4", "space_group": "P2/c", "lattice_lengths_A": [4.849, 5.783, 5.146], "face": "(110)", "cells_in_the_ending": 1, "outer_planes_before_relaxing": "InNbO₂, O₂ at 0.8 Å, O₂ at 2.0 Å, InNbO₂ at 2.7 Å", "on_the_relaxed_bare_face": "each element's outermost atom lies at a depth of 0.0 Å for O, 0.6 Å for In and 0.7 Å for Nb", "note": "The lattice lengths are the unstrained crystal's, and the bare levels the strained film's.", "hse06_gap_eV": 4.87, "r2scan_rvv10_gap_without_spin_orbit_coupling_eV": 3.82, "spin_orbit_coupling_included": true, "bare_ionisation_energy_eV": 8.03, "bare_electron_affinity_eV": 3.16}, "fit": "2 cells of InNbO₄(110) on 1 of Rb₂S₃(100), with [1-10] along [001], in 79.2 Å² and 170 atoms; the film is strained by +1.6% and +0.4% in the plane and −0.8% along its normal", "values": {"valence_offset_eV": -3.28, "conduction_offset_eV": -0.8, "work_of_separation_J_per_m2": 0.74, "shortest_distance_across_A": 2.42, "interface_dipole_eV": -0.52, "alignment": "staggered (type II), with the lower conduction edge in InNbO₄ and the higher valence edge in Rb₂S₃"}, "standard_errors": {}, "definitions": {"valence_offset_eV": "The film's valence edge less the substrate's.", "conduction_offset_eV": "The film's conduction edge less the substrate's.", "work_of_separation_J_per_m2": "The energy to part the interface into two relaxed slabs, with the film still strained.", "shortest_distance_across_A": "The shortest distance between an atom of the substrate and one of the film.", "interface_dipole_eV": "How far joining raises the film's levels against the substrate's, from where a common vacuum level puts them."}, "search": ["the learned potential PET-MAD, with D3's dispersion, relaxed 32 placings, and has a work of separation of 0.79 J/m² for this one", "Rb₂S₃ ends, before relaxing and in one cell of its face, in S₂, Rb₄S₂ at 1.7 Å", "InNbO₄ ends, before relaxing and in one cell of its face, in InNbO₂, O₂ at 0.8 Å, O₂ at 2.0 Å, InNbO₂ at 2.7 Å"], "other_endings": [], "bonding": "shortest distance across 2.42 Å (In–S, the film's atom first); contacts within 1.17 times their covalent radii and 0.7 Å of both atoms' shortest: In–S 1.3 per nm² at 2.42 Å, Nb–S 1.3 per nm² at 2.50 Å, O–Rb 8.8 per nm² at 2.84–3.33 Å, Nb–Rb 1.3 per nm² at 3.57 Å, In–Rb 1.3 per nm² at 3.81 Å", "structure": {"cell_A": [[7.638, 0.0, 0.0], [0.0, 10.368, 0.0], [0.0, 0.0, 51.2]], "symbols": "S S Rb Rb Rb Rb S S S S S S Rb Rb Rb Rb S S S S S S Rb Rb Rb Rb S S S S S S Rb Rb Rb Rb S S S S S S Rb Rb Rb Rb S S S S O O Nb In O O O O In Nb O O O O Nb In O O O O In Nb O O O O Nb In O O O O In Nb O O O O Nb In O O O O In Nb O O O O Nb In O O O O In Nb O O O O Nb In O O O O In Nb O O O O Nb In O O O O In Nb O O O O Nb In O O O O In Nb O O O O Nb In O O O O In Nb O O O O Nb In O O O O In Nb O O", "substrate_atoms": 50, "positions_from_the_learned_potential_A": [[6.47, 3.04, 6.81], [2.65, 7.33, 6.81], [3.85, 9.7, 8.65], [0.04, 0.66, 8.65], [5.61, 6.09, 8.13], [1.79, 4.27, 8.12], [1.47, 7.5, 8.5], [5.3, 2.86, 8.51], [2.61, 6.86, 10.13], [6.44, 3.51, 10.14], [6.4, 8.59, 10.46], [2.59, 1.79, 10.47], [3.8, 4.44, 12.16], [7.62, 5.93, 12.16], [5.51, 1.08, 12.16], [1.69, 9.28, 12.16], [1.4, 2.13, 12.16], [5.22, 8.23, 12.16], [2.57, 1.68, 13.83], [6.39, 8.69, 13.83], [6.39, 3.5, 14.22], [2.57, 6.86, 14.22], [3.8, 9.63, 15.89], [7.62, 0.74, 15.89], [5.51, 6.27, 15.89], [1.69, 4.1, 15.89], [1.4, 7.32, 15.89], [5.22, 3.05, 15.89], [2.57, 6.86, 17.56], [6.39, 3.5, 17.56], [6.39, 8.69, 17.95], [2.57, 1.68, 17.95], [3.78, 4.38, 19.51], [7.58, 5.95, 19.5], [5.58, 1.06, 19.84], [1.78, 9.29, 19.77], [1.4, 2.16, 19.63], [5.22, 8.21, 19.62], [2.55, 1.79, 21.32], [6.42, 8.55, 21.28], [6.35, 3.76, 21.55], [2.54, 6.61, 21.4], [4.12, 0.48, 25.0], [0.67, 0.16, 23.76], [5.81, 6.31, 23.67], [2.11, 4.28, 23.62], [1.4, 7.36, 22.92], [5.3, 3.16, 23.19], [2.92, 7.81, 24.31], [6.91, 2.95, 24.55], [2.59, 5.94, 44.32], [6.69, 5.46, 44.39], [0.83, 5.45, 43.7], [4.64, 5.78, 43.77], [1.19, 8.92, 43.29], [5.25, 7.64, 43.15], [0.56, 6.34, 42.07], [4.3, 4.73, 41.98], [1.44, 8.17, 41.36], [5.27, 8.24, 41.42], [6.99, 9.0, 41.19], [3.32, 7.26, 41.17], [5.61, 6.58, 40.38], [1.96, 4.81, 40.33], [3.65, 5.61, 40.15], [7.45, 5.6, 40.1], [4.65, 9.18, 39.59], [0.84, 7.37, 39.43], [3.56, 6.36, 38.42], [7.39, 4.61, 38.26], [4.59, 8.15, 37.75], [0.78, 8.16, 37.72], [2.49, 8.93, 37.53], [6.46, 7.19, 37.5], [1.1, 6.52, 36.67], [5.07, 4.78, 36.64], [6.78, 5.55, 36.46], [2.97, 5.56, 36.43], [0.17, 9.11, 35.91], [4.0, 7.35, 35.76], [6.71, 6.31, 34.73], [2.9, 4.56, 34.58], [0.1, 8.1, 34.06], [3.93, 8.11, 34.03], [5.64, 8.88, 33.85], [1.97, 7.14, 33.82], [4.25, 6.47, 32.99], [0.59, 4.73, 32.96], [2.29, 5.5, 32.78], [6.12, 5.51, 32.74], [3.32, 9.06, 32.23], [7.15, 7.3, 32.08], [2.24, 6.26, 31.02], [6.06, 4.53, 30.87], [3.23, 8.06, 30.39], [7.08, 8.11, 30.38], [1.16, 8.85, 30.14], [5.09, 7.12, 30.05], [7.35, 6.51, 29.25], [3.69, 4.59, 29.19], [5.39, 5.43, 29.14], [1.55, 5.48, 29.09], [6.53, 9.09, 28.54], [2.56, 7.21, 28.35], [5.49, 5.84, 27.32], [1.41, 4.58, 27.19], [6.2, 7.75, 27.02], [2.31, 8.13, 26.73], [4.29, 8.36, 26.38], [0.48, 7.65, 26.21], [2.59, 0.76, 44.32], [6.69, 0.28, 44.39], [0.83, 0.27, 43.7], [4.64, 0.59, 43.77], [1.19, 3.73, 43.29], [5.25, 2.46, 43.15], [0.56, 1.15, 42.07], [4.3, 9.92, 41.98], [1.44, 2.99, 41.36], [5.27, 3.05, 41.42], [6.99, 3.81, 41.19], [3.32, 2.07, 41.17], [5.61, 1.4, 40.38], [1.96, 9.99, 40.33], [3.65, 0.43, 40.15], [7.45, 0.41, 40.1], [4.65, 3.99, 39.59], [0.84, 2.19, 39.43], [3.56, 1.18, 38.42], [7.39, 9.79, 38.26], [4.59, 2.97, 37.75], [0.78, 2.98, 37.72], [2.49, 3.75, 37.53], [6.46, 2.01, 37.5], [1.1, 1.34, 36.67], [5.07, 9.97, 36.64], [6.78, 0.37, 36.46], [2.97, 0.38, 36.43], [0.17, 3.93, 35.91], [4.0, 2.17, 35.76], [6.71, 1.13, 34.73], [2.9, 9.74, 34.58], [0.1, 2.92, 34.06], [3.93, 2.92, 34.03], [5.64, 3.7, 33.85], [1.97, 1.96, 33.82], [4.25, 1.29, 32.99], [0.59, 9.91, 32.96], [2.29, 0.32, 32.78], [6.12, 0.33, 32.74], [3.32, 3.87, 32.23], [7.15, 2.12, 32.08], [2.23, 1.07, 31.04], [6.07, 9.7, 30.89], [3.25, 2.85, 30.43], [7.11, 2.84, 30.35], [1.15, 3.67, 30.18], [5.14, 1.9, 30.15], [7.44, 1.25, 29.29], [3.77, 9.82, 29.25], [5.44, 0.32, 29.04], [1.67, 0.27, 29.07], [6.48, 3.78, 28.59], [2.67, 2.03, 28.47], [5.42, 1.11, 27.36], [1.91, 9.85, 27.11], [5.95, 3.08, 26.78], [2.45, 3.07, 26.91], [4.06, 3.51, 26.08], [1.67, 2.09, 25.63]], "relaxed_positions_A": [[6.47, 3.04, 6.81], [2.65, 7.33, 6.81], [3.85, 9.7, 8.65], [0.04, 0.66, 8.65], [5.61, 6.09, 8.13], [1.79, 4.27, 8.12], [1.47, 7.5, 8.5], [5.3, 2.86, 8.51], [2.61, 6.86, 10.13], [6.44, 3.51, 10.14], [6.4, 8.59, 10.46], [2.59, 1.79, 10.47], [3.8, 4.44, 12.16], [7.62, 5.93, 12.16], [5.51, 1.08, 12.16], [1.69, 9.28, 12.16], [1.4, 2.13, 12.16], [5.22, 8.23, 12.16], [2.57, 1.68, 13.83], [6.39, 8.69, 13.83], [6.39, 3.5, 14.22], [2.57, 6.86, 14.22], [3.8, 9.63, 15.89], [7.62, 0.74, 15.89], [5.51, 6.27, 15.89], [1.69, 4.1, 15.89], [1.4, 7.32, 15.89], [5.22, 3.05, 15.89], [2.57, 6.86, 17.56], [6.39, 3.5, 17.56], [6.39, 8.69, 17.95], [2.57, 1.68, 17.95], [3.79, 4.41, 19.45], [7.58, 5.95, 19.43], [5.58, 1.07, 19.76], [1.8, 9.29, 19.71], [1.42, 2.16, 19.64], [5.23, 8.23, 19.64], [2.63, 1.8, 21.32], [6.47, 8.58, 21.29], [6.38, 3.74, 21.53], [2.5, 6.6, 21.41], [4.15, 0.47, 24.93], [0.7, 0.15, 23.58], [5.72, 6.3, 23.49], [2.06, 4.23, 23.54], [1.37, 7.34, 22.96], [5.28, 3.11, 23.13], [2.91, 7.81, 24.32], [6.89, 2.86, 24.52], [2.58, 5.95, 44.34], [6.68, 5.47, 44.4], [0.82, 5.46, 43.71], [4.63, 5.78, 43.78], [1.18, 8.92, 43.3], [5.24, 7.64, 43.16], [0.55, 6.34, 42.09], [4.29, 4.74, 42.0], [1.43, 8.17, 41.38], [5.26, 8.24, 41.43], [6.98, 9.0, 41.2], [3.31, 7.26, 41.19], [5.6, 6.59, 40.4], [1.95, 4.81, 40.35], [3.64, 5.62, 40.16], [7.44, 5.6, 40.12], [4.64, 9.18, 39.61], [0.83, 7.37, 39.45], [3.55, 6.37, 38.43], [7.38, 4.61, 38.27], [4.58, 8.16, 37.76], [0.77, 8.16, 37.73], [2.48, 8.94, 37.55], [6.45, 7.2, 37.51], [1.09, 6.53, 36.69], [5.06, 4.79, 36.66], [6.77, 5.56, 36.48], [2.96, 5.57, 36.44], [0.16, 9.11, 35.93], [3.99, 7.36, 35.78], [6.7, 6.31, 34.75], [2.9, 4.56, 34.59], [0.09, 8.11, 34.08], [3.92, 8.11, 34.05], [5.63, 8.89, 33.86], [1.96, 7.15, 33.83], [4.24, 6.48, 33.0], [0.58, 4.73, 32.97], [2.28, 5.51, 32.79], [6.11, 5.51, 32.76], [3.32, 9.06, 32.24], [7.14, 7.3, 32.09], [2.22, 6.26, 31.06], [6.04, 4.52, 30.9], [3.22, 8.06, 30.37], [7.06, 8.11, 30.39], [1.14, 8.86, 30.17], [5.08, 7.12, 30.1], [7.35, 6.5, 29.29], [3.68, 4.61, 29.21], [5.38, 5.44, 29.15], [1.55, 5.47, 29.07], [6.5, 9.08, 28.56], [2.58, 7.2, 28.37], [5.51, 5.87, 27.35], [1.36, 4.53, 27.21], [6.22, 7.77, 26.97], [2.34, 8.13, 26.73], [4.31, 8.4, 26.44], [0.51, 7.62, 26.28], [2.58, 0.76, 44.34], [6.68, 0.28, 44.4], [0.82, 0.27, 43.71], [4.63, 0.6, 43.78], [1.18, 3.74, 43.3], [5.24, 2.46, 43.16], [0.55, 1.15, 42.09], [4.29, 9.92, 42.0], [1.43, 2.99, 41.38], [5.26, 3.06, 41.43], [6.98, 3.82, 41.2], [3.31, 2.08, 41.19], [5.6, 1.4, 40.4], [1.95, 9.99, 40.35], [3.64, 0.43, 40.16], [7.44, 0.42, 40.12], [4.64, 4.0, 39.61], [0.83, 2.19, 39.45], [3.55, 1.18, 38.43], [7.38, 9.79, 38.27], [4.58, 2.97, 37.76], [0.77, 2.98, 37.73], [2.48, 3.75, 37.55], [6.45, 2.01, 37.51], [1.09, 1.34, 36.69], [5.06, 9.97, 36.66], [6.77, 0.37, 36.48], [2.96, 0.38, 36.44], [0.16, 3.93, 35.93], [3.99, 2.17, 35.78], [6.7, 1.13, 34.75], [2.9, 9.74, 34.59], [0.09, 2.92, 34.08], [3.92, 2.93, 34.05], [5.63, 3.7, 33.86], [1.96, 1.96, 33.83], [4.24, 1.29, 33.0], [0.58, 9.92, 32.97], [2.28, 0.32, 32.79], [6.11, 0.33, 32.76], [3.32, 3.88, 32.24], [7.14, 2.12, 32.09], [2.21, 1.08, 31.07], [6.06, 9.7, 30.91], [3.24, 2.85, 30.42], [7.08, 2.85, 30.36], [1.13, 3.67, 30.2], [5.13, 1.89, 30.18], [7.43, 1.25, 29.3], [3.76, 9.84, 29.28], [5.43, 0.32, 29.03], [1.66, 0.27, 29.07], [6.45, 3.78, 28.61], [2.66, 2.03, 28.48], [5.4, 1.15, 27.38], [1.9, 9.85, 27.13], [5.99, 3.12, 26.74], [2.45, 3.07, 26.89], [4.07, 3.57, 26.14], [1.72, 2.07, 25.6]], "largest_force_eV_per_A": 0.046}, "notes_on_the_results": {"warnings": ["The joined cell has rearranged, moving an atom of Rb in Rb₂S₃ by 2.0 Å and an atom of O in InNbO₄ by 1.4 Å, and another search could end elsewhere.", "The crystals have begun to react or mix, and the values include that. These atoms have lost at least half of their shortest bonds to their own crystal, and are bonded to the other: 1 O of InNbO₄ (from In to Rb)."]}, "run_times": ["structure search with the learned potential PET-MAD and D3 (170 atoms): 618 s on 16 vCPUs (AMD EPYC).", "r²SCAN+rVV10 potentials and edges of a bulk crystal in our DFT code, 2 runs (10 to 12 atoms): 7 to 9 s each on 16 vCPUs (AMD EPYC).", "HSE06 band edges of a bulk crystal in our DFT code, 2 runs (10 to 12 atoms): 10 to 13 s each on 16 vCPUs (AMD EPYC).", "r²SCAN+rVV10 relaxation of a slab in our DFT code, 3 runs (50 to 170 atoms): 50 to 1,471 s each on 16 vCPUs (Intel Xeon).", "r²SCAN+rVV10 single point of a slab in our DFT code, 3 runs (50 to 170 atoms): 19 to 207 s each on 16 vCPUs (AMD EPYC, Intel Xeon)."]}